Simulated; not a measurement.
{"material": "Pmn2₁ Cu₃AsS₄(010) on P6₃/mmc MoTe₂(0001)", "family": "junctions of semiconductors and insulators", "design": {"substrate": "MoTe2", "film": "Cu3AsS4", "fit": 1}, "method": "One abrupt interface between two stoichiometric slabs in vacuum, at 0 K, with the film strained to the substrate. Indices are on the axes of each space group's standard setting. Each crystal was relaxed beforehand in r²SCAN+rVV10 in VASP. The learned potential PET-MAD ranked its faces and endings, and with D3 chose the arrangement, and but for magnetic metals and some other magnets set the film's thinning and inner displacements and each slab's far face, which DFT holds as they are. r²SCAN+rVV10 in our DFT code (PAW, 480 eV, dipole correction) relaxed up to 6 Å on each side of the interface, and the same atoms of each slab alone, for up to three pairs of endings. The values are those of the pair with the highest work of separation less the cost of its two cuts, which is the potential's less what the bare slabs gain in DFT. Band edges are those of the unstrained bulk crystals in HSE06, plus any spin–orbit shift from r²SCAN in VASP, lined up by the atoms' potentials in each slab's middle, and followed to the interface along any field there.", "check_against_measurements": {"summary": "The valence offsets were compared with published measurements on 103 pairs, whatever face was measured, and the conduction offsets on 40, many of them derived from measured gaps. They were 0.91 and 0.93 eV off (root mean square). Half of the valence offsets were within 0.38 eV, but 19 missed by over 1 eV, and the worst by 3.9 eV. Sorted afterwards, those with a face that is said to be made neutral by a partly filled plane, or with a warning of a field, did no better than predicting no change, and those with a gap of over 6 eV were about 1.2 eV off. The work and the dipole are unchecked. About a fifth of the library was added after this comparison: most of its magnets, ordered alloys and semimetals, every crystal of over 24 atoms, and those with Pr, Nd or a noble gas.", "properties": {"valence offset": {"bar": "missed, with a mean error in a change of 0.92 eV, against a bar of 0.35 and 1.76 for predicting no change", "least_change_taken_as_resolved": "0.95 eV"}, "conduction offset": {"bar": "missed, with a mean error in a change of 0.70 eV, against a bar of 0.35 and 1.42 for predicting no change", "least_change_taken_as_resolved": "0.95 eV"}}}, "warnings": ["Nothing tests how far the two crystals would react in time, or whether this interface could be grown. Other faces, endings or oxygen contents can give very different values."], "substrate": {"formula": "MoTe2", "space_group": "P6_3/mmc", "lattice_lengths_A": [3.546, 3.546, 14.239], "face": "(0001)", "cells_in_the_ending": 1, "outer_planes_before_relaxing": "Te, Mo at 1.8 Å", "on_the_relaxed_bare_face": "each element's outermost atom lies at a depth of 0.0 Å for Te and 1.8 Å for Mo", "hse06_gap_eV": 1.21, "r2scan_rvv10_gap_without_spin_orbit_coupling_eV": 0.9, "spin_orbit_coupling_included": true, "bare_ionisation_energy_eV": 5.14, "bare_electron_affinity_eV": 3.93}, "film": {"formula": "Cu3AsS4", "space_group": "Pmn2_1", "lattice_lengths_A": [7.335, 6.383, 6.107], "face": "(010)", "cells_in_the_ending": 1, "outer_planes_before_relaxing": "Cu₂S₂, CuAsS₂ at 1.1 Å", "on_the_relaxed_bare_face": "each element's outermost atom lies at a depth of 0.0 Å for S, 0.7 Å for Cu and 1.1 Å for As", "note": "The lattice lengths are the unstrained crystal's, and the bare levels the strained film's.", "hse06_gap_eV": 0.97, "r2scan_rvv10_gap_without_spin_orbit_coupling_eV": 0.2, "spin_orbit_coupling_included": true, "bare_ionisation_energy_eV": 5.58, "bare_electron_affinity_eV": 4.61}, "fit": "1 cell of Cu₃AsS₄(010) on 4 of MoTe₂(0001), with [001] along [1-100], in 43.6 Å² and 112 atoms; the film is strained by +0.6% and −3.3% in the plane and +1.6% along its normal", "values": {"valence_offset_eV": 0.07, "conduction_offset_eV": -0.17, "work_of_separation_J_per_m2": 0.36, "shortest_distance_across_A": 2.92, "interface_dipole_eV": 0.51, "alignment": "between types I and II, as the two valence edges are nearly level"}, "standard_errors": {}, "definitions": {"valence_offset_eV": "The film's valence edge less the substrate's.", "conduction_offset_eV": "The film's conduction edge less the substrate's.", "work_of_separation_J_per_m2": "The energy to part the interface into two relaxed slabs, with the film still strained.", "shortest_distance_across_A": "The shortest distance between an atom of the substrate and one of the film.", "interface_dipole_eV": "How far joining raises the film's levels against the substrate's, from where a common vacuum level puts them."}, "search": ["the learned potential PET-MAD, with D3's dispersion, relaxed 32 placings, and has a work of separation of 0.45 J/m² for this one", "MoTe₂ ends, before relaxing and in one cell of its face, in Te, Mo at 1.8 Å", "Cu₃AsS₄ ends, before relaxing and in one cell of its face, in Cu₂S₂, CuAsS₂ at 1.1 Å"], "other_endings": [], "bonding": "shortest distance across 2.92 Å (Cu–Te, the film's atom first); contacts within 1.17 times their covalent radii and 0.7 Å of both atoms' shortest: Cu–Te 4.6 per nm² at 2.92–2.97 Å", "structure": {"cell_A": [[0.0, 6.142, 0.0], [-7.092, 0.0, 0.0], [0.0, 0.0, 64.8]], "symbols": "Te Mo Te Te Mo Te Te Mo Te Te Mo Te Te Mo Te Te Mo Te Te Mo Te Te Mo Te Te Mo Te Te Mo Te Te Mo Te Te Mo Te Te Mo Te Te Mo Te Te Mo Te Te Mo Te S S Cu Cu S As Cu S S Cu As S Cu Cu S S S S Cu Cu S As Cu S S Cu As S Cu Cu S S S S Cu Cu S As Cu S S Cu As S Cu Cu S S S S Cu Cu S As Cu S S Cu As S Cu Cu S S", "substrate_atoms": 48, "positions_from_the_learned_potential_A": [[-1.78, 1.02, 6.61], [-3.55, 2.05, 8.4], [-1.78, 1.02, 10.2], [-3.55, 2.05, 13.68], [-1.77, 1.02, 15.47], [-3.55, 2.05, 17.27], [-1.77, 1.02, 20.8], [-3.55, 2.05, 22.59], [-1.77, 1.02, 24.39], [-3.53, 2.06, 27.87], [-1.76, 1.02, 29.65], [-3.53, 2.04, 31.42], [-3.55, 4.09, 6.61], [-5.33, 5.12, 8.4], [-3.55, 4.09, 10.2], [-5.32, 5.12, 13.68], [-3.55, 4.09, 15.47], [-5.32, 5.12, 17.27], [-3.55, 4.09, 20.8], [-5.32, 5.12, 22.59], [-3.55, 4.09, 24.39], [-5.31, 5.11, 27.87], [-3.53, 4.11, 29.68], [-5.3, 5.14, 31.49], [-5.32, 1.02, 6.61], [-0.01, 2.05, 8.4], [-5.32, 1.02, 10.2], [0.0, 2.05, 13.68], [-5.32, 1.02, 15.47], [0.0, 2.05, 17.27], [-5.32, 1.02, 20.8], [0.0, 2.05, 22.59], [-5.32, 1.02, 24.39], [-7.08, 2.06, 27.87], [-5.3, 1.02, 29.65], [-7.08, 2.03, 31.41], [-0.0, 4.09, 6.61], [-1.78, 5.12, 8.4], [-0.01, 4.09, 10.2], [-1.77, 5.12, 13.68], [0.0, 4.09, 15.47], [-1.77, 5.12, 17.27], [0.0, 4.09, 20.8], [-1.77, 5.12, 22.59], [0.0, 4.09, 24.39], [-1.76, 5.11, 27.87], [-7.08, 4.11, 29.68], [-1.76, 5.14, 31.49], [-5.29, 5.72, 58.19], [-1.77, 5.72, 58.18], [-5.4, 1.62, 57.42], [-1.66, 1.61, 57.41], [-3.53, 2.76, 57.15], [-3.53, 5.01, 57.05], [-7.07, 5.19, 56.89], [-7.08, 2.86, 56.73], [-3.53, 5.82, 54.94], [-3.53, 1.95, 54.99], [-7.07, 1.96, 54.68], [-7.07, 5.86, 54.72], [-5.24, 4.99, 53.73], [-1.8, 4.98, 53.73], [-5.25, 2.73, 53.65], [-1.8, 2.73, 53.66], [-5.31, 5.8, 51.61], [-1.75, 5.8, 51.62], [-5.33, 1.92, 51.54], [-1.73, 1.92, 51.55], [-3.51, 2.79, 50.5], [-3.53, 5.03, 50.5], [-7.07, 5.04, 50.41], [-7.08, 2.78, 50.37], [-3.53, 5.85, 48.42], [-3.53, 1.96, 48.38], [-7.07, 1.96, 48.3], [-7.06, 5.85, 48.29], [-5.27, 4.98, 47.24], [-1.78, 4.99, 47.25], [-5.3, 2.73, 47.17], [-1.76, 2.73, 47.18], [-5.31, 5.8, 45.13], [-1.75, 5.8, 45.13], [-5.33, 1.92, 45.05], [-1.73, 1.92, 45.07], [-3.51, 2.79, 44.01], [-3.53, 5.03, 44.01], [-7.07, 5.04, 43.93], [-7.08, 2.78, 43.89], [-3.53, 5.85, 41.93], [-3.53, 1.96, 41.9], [-7.07, 1.96, 41.81], [-7.06, 5.85, 41.81], [-5.27, 4.98, 40.76], [-1.78, 4.99, 40.77], [-5.3, 2.73, 40.69], [-1.76, 2.73, 40.7], [-5.32, 5.78, 38.63], [-1.73, 5.79, 38.64], [-5.34, 1.89, 38.59], [-1.71, 1.9, 38.6], [-3.53, 2.77, 37.6], [-3.52, 5.0, 37.55], [-7.07, 5.02, 37.39], [-7.07, 2.76, 37.44], [-3.53, 5.86, 35.45], [-3.53, 1.98, 35.5], [-7.08, 1.95, 35.36], [-7.08, 5.83, 35.24], [-5.26, 4.8, 34.55], [-1.81, 4.81, 34.51], [-5.29, 2.63, 34.26], [-1.77, 2.63, 34.26]], "relaxed_positions_A": [[-1.78, 1.02, 6.61], [-3.55, 2.05, 8.4], [-1.78, 1.02, 10.2], [-3.55, 2.05, 13.68], [-1.77, 1.02, 15.47], [-3.55, 2.05, 17.27], [-1.77, 1.02, 20.8], [-3.55, 2.05, 22.59], [-1.77, 1.02, 24.39], [-3.53, 2.07, 27.87], [-1.76, 1.02, 29.66], [-3.53, 2.04, 31.44], [-3.55, 4.09, 6.61], [-5.33, 5.12, 8.4], [-3.55, 4.09, 10.2], [-5.32, 5.12, 13.68], [-3.55, 4.09, 15.47], [-5.32, 5.12, 17.27], [-3.55, 4.09, 20.8], [-5.32, 5.12, 22.59], [-3.55, 4.09, 24.39], [-5.31, 5.11, 27.89], [-3.53, 4.1, 29.7], [-5.3, 5.14, 31.5], [-5.32, 1.02, 6.61], [-0.01, 2.05, 8.4], [-5.32, 1.02, 10.2], [0.0, 2.05, 13.68], [-5.32, 1.02, 15.47], [0.0, 2.05, 17.27], [-5.32, 1.02, 20.8], [0.0, 2.05, 22.59], [-5.32, 1.02, 24.39], [-7.08, 2.06, 27.88], [-5.3, 1.02, 29.66], [-7.08, 2.02, 31.43], [-0.0, 4.09, 6.61], [-1.78, 5.12, 8.4], [-0.01, 4.09, 10.2], [-1.77, 5.12, 13.68], [0.0, 4.09, 15.47], [-1.77, 5.12, 17.27], [0.0, 4.09, 20.8], [-1.77, 5.12, 22.59], [0.0, 4.09, 24.39], [-1.76, 5.11, 27.9], [-7.08, 4.1, 29.71], [-1.77, 5.14, 31.5], [-5.29, 5.71, 58.19], [-1.77, 5.71, 58.19], [-5.4, 1.6, 57.43], [-1.67, 1.6, 57.42], [-3.54, 2.74, 57.16], [-3.53, 5.0, 57.06], [-7.07, 5.17, 56.9], [-7.08, 2.85, 56.74], [-3.53, 5.81, 54.95], [-3.53, 1.94, 55.0], [-7.07, 1.95, 54.69], [-7.08, 5.85, 54.73], [-5.25, 4.97, 53.74], [-1.81, 4.97, 53.74], [-5.25, 2.72, 53.66], [-1.81, 2.72, 53.67], [-5.31, 5.79, 51.62], [-1.75, 5.79, 51.63], [-5.33, 1.91, 51.54], [-1.73, 1.9, 51.56], [-3.52, 2.77, 50.51], [-3.53, 5.02, 50.51], [-7.08, 5.03, 50.42], [-7.08, 2.76, 50.38], [-3.53, 5.83, 48.43], [-3.54, 1.95, 48.39], [-7.07, 1.94, 48.3], [-7.06, 5.84, 48.3], [-5.27, 4.97, 47.25], [-1.78, 4.98, 47.26], [-5.3, 2.71, 47.18], [-1.76, 2.72, 47.19], [-5.31, 5.79, 45.14], [-1.75, 5.79, 45.14], [-5.33, 1.91, 45.06], [-1.73, 1.9, 45.07], [-3.52, 2.77, 44.02], [-3.53, 5.02, 44.02], [-7.08, 5.03, 43.93], [-7.08, 2.76, 43.89], [-3.53, 5.83, 41.94], [-3.54, 1.95, 41.91], [-7.07, 1.94, 41.82], [-7.06, 5.84, 41.81], [-5.27, 4.97, 40.76], [-1.78, 4.98, 40.78], [-5.3, 2.71, 40.69], [-1.76, 2.72, 40.7], [-5.32, 5.77, 38.63], [-1.74, 5.77, 38.63], [-5.34, 1.87, 38.59], [-1.72, 1.87, 38.6], [-3.53, 2.77, 37.63], [-3.52, 5.0, 37.51], [-7.07, 5.02, 37.39], [-7.08, 2.76, 37.47], [-3.53, 5.86, 35.4], [-3.53, 1.96, 35.54], [-7.08, 1.98, 35.38], [-7.08, 5.87, 35.28], [-5.29, 4.85, 34.46], [-1.78, 4.86, 34.41], [-5.28, 2.66, 34.31], [-1.78, 2.66, 34.31]], "largest_force_eV_per_A": 0.033}, "run_times": ["structure search with the learned potential PET-MAD and D3 (112 atoms): 131 s on 16 vCPUs (AMD EPYC).", "r²SCAN+rVV10 potentials and edges of a bulk crystal in our DFT code, 2 runs (6 to 16 atoms): 4 to 9 s each on 16 vCPUs (AMD EPYC).", "HSE06 band edges of a bulk crystal in our DFT code, 2 runs (6 to 16 atoms): 26 to 31 s each on 16 vCPUs (Intel Xeon).", "r²SCAN+rVV10 relaxation of a slab in our DFT code, 3 runs (48 to 112 atoms): 65 to 462 s each on 16 vCPUs (AMD EPYC, Intel Xeon).", "r²SCAN+rVV10 single point of a slab in our DFT code, 3 runs (48 to 112 atoms): 41 to 253 s each on 16 vCPUs (AMD EPYC)."]}